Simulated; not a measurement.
{"formula": "Ge2B2O5", "space_group": "P1", "property": "Raman spectrum", "method": {"name": "harmonic modes at Γ, from force constants, Born charges and Raman tensors by perturbation theory in r²SCAN, with Placzek's formula for a powder's areas at 532 nm and 300 K, off resonance", "program": "The DFT code, with our own scripts for the modes, their symmetries and their areas", "known_error": "In our tests on 40 insulators, half of 110 measured Raman lines were met within 1.4%, and nine in ten within 7%; the line of largest area was the one that is measured strongest in 8 of 10 crystals (whose spectra we took from memory), and no efficiency was set against a measured one."}, "notes": ["Strongest means of largest area. Widths aren't calculated, and a narrow line may stand taller.", "Only a few kinds of bond are examined in naming a mode's motion, so it may also stretch others.", "Stability away from Γ wasn't calculated.", "The remaining notes are on the crystal's structure and ground state.", "The gap in r²SCAN is typically 20 to 30% too narrow, by our tests."], "caution": "Some of these results are doubtful; see the notes after them.", "structure": {"cell": {"a": 6.598, "b": 7.088, "c": 7.686, "alpha": 76.7, "beta": 77.34, "gamma": 72.99}, "sites": [["Ge", "1a", 0, 0, 0], ["Ge", "1a", 0.0089, 0.0048, 0.5608], ["Ge", "1a", 0.1964, 0.4767, 0.3283], ["Ge", "1a", 0.5742, 0.9686, 0.8607], ["Ge", "1a", 0.6972, 0.4609, 0.6096], ["Ge", "1a", 0.7679, 0.4244, 0.1838], ["B", "1a", 0.0496, 0.6087, 0.7993], ["B", "1a", 0.1962, 0.2749, 0.699], ["B", "1a", 0.2046, 0.3166, 0.0078], ["B", "1a", 0.5095, 0.8182, 0.4039], ["B", "1a", 0.5388, 0.1186, 0.1699], ["B", "1a", 0.5529, 0.1175, 0.4889], ["O", "1a", 0.0129, 0.235, 0.0799], ["O", "1a", 0.0551, 0.1361, 0.7403], ["O", "1a", 0.0743, 0.4855, 0.6781], ["O", "1a", 0.1238, 0.5327, 0.96], ["O", "1a", 0.3227, 0.229, 0.8467], ["O", "1a", 0.3331, 0.2558, 0.521], ["O", "1a", 0.3383, 0.2793, 0.1468], ["O", "1a", 0.4924, 0.9245, 0.2339], ["O", "1a", 0.5086, 0.62, 0.4498], ["O", "1a", 0.542, 0.9111, 0.531], ["O", "1a", 0.6438, 0.1731, 0.2977], ["O", "1a", 0.6868, 0.1083, 0.9946], ["O", "1a", 0.686, 0.139, 0.6125], ["O", "1a", 0.9134, 0.4036, 0.3877], ["O", "1a", 0.9455, 0.8077, 0.7632]], "relaxed_in": "r²SCAN", "starting_structure": "a guess, made by putting other elements into another crystal's structure, and relaxing or resizing it with learned potentials"}, "values": {"lines_allowed_by_symmetry": 78, "strongest_line_cm-1": 143, "strongest_line_percent_of_area": 7, "strongest_line_efficiency_1e-9_per_cm_per_sr": 41, "total_efficiency_1e-9_per_cm_per_sr": 610, "lines": [{"frequency_cm-1": 91, "symmetry": "A", "area_percent_of_strongest": 11, "kinetic_energy_and_motion": "Ge 67%, O 30%"}, {"frequency_cm-1": 92, "symmetry": "A", "area_percent_of_strongest": 41, "kinetic_energy_and_motion": "Ge 88%"}, {"frequency_cm-1": 101, "symmetry": "A", "area_percent_of_strongest": 46, "kinetic_energy_and_motion": "Ge 72%, O 23%"}, {"frequency_cm-1": 107, "symmetry": "A", "area_percent_of_strongest": 51, "kinetic_energy_and_motion": "Ge 75%, O 22%"}, {"frequency_cm-1": 112, "symmetry": "A", "area_percent_of_strongest": 28, "kinetic_energy_and_motion": "Ge 84%"}, {"frequency_cm-1": 121, "symmetry": "A", "area_percent_of_strongest": 18, "kinetic_energy_and_motion": "Ge 84%"}, {"frequency_cm-1": 124, "symmetry": "A", "area_percent_of_strongest": 72, "kinetic_energy_and_motion": "Ge 82%"}, {"frequency_cm-1": 129, "symmetry": "A", "area_percent_of_strongest": 34, "kinetic_energy_and_motion": "Ge 48%, O 45%"}, {"frequency_cm-1": 136, "symmetry": "A", "area_percent_of_strongest": 60, "kinetic_energy_and_motion": "Ge 71%, O 27%"}, {"frequency_cm-1": 143, "symmetry": "A", "area_percent_of_strongest": 100, "kinetic_energy_and_motion": "O 53%, Ge 40%"}, {"frequency_cm-1": 146, "symmetry": "A", "area_percent_of_strongest": 95, "kinetic_energy_and_motion": "Ge 75%, O 23%"}, {"frequency_cm-1": 150, "symmetry": "A", "area_percent_of_strongest": 64, "kinetic_energy_and_motion": "Ge 52%, O 43%"}, {"frequency_cm-1": 157, "symmetry": "A", "area_percent_of_strongest": 29, "kinetic_energy_and_motion": "Ge 64%, O 31%"}, {"frequency_cm-1": 169, "symmetry": "A", "area_percent_of_strongest": 9, "kinetic_energy_and_motion": "Ge 80%, O 16%"}, {"frequency_cm-1": 173, "symmetry": "A", "area_percent_of_strongest": 14, "kinetic_energy_and_motion": "Ge 57%, O 38%"}, {"frequency_cm-1": 188, "symmetry": "A", "area_percent_of_strongest": 26, "kinetic_energy_and_motion": "O 53%, Ge 40%"}, {"frequency_cm-1": 194, "symmetry": "A", "area_percent_of_strongest": 54, "kinetic_energy_and_motion": "Ge 54%, O 42%"}, {"frequency_cm-1": 195, "symmetry": "A", "area_percent_of_strongest": 78, "kinetic_energy_and_motion": "Ge 59%, O 35%"}, {"frequency_cm-1": 217, "symmetry": "A", "area_percent_of_strongest": 12, "kinetic_energy_and_motion": "O 57%, Ge 36%"}, {"frequency_cm-1": 225, "symmetry": "A", "area_percent_of_strongest": 15, "kinetic_energy_and_motion": "O 48%, Ge 47%"}, {"frequency_cm-1": 234, "symmetry": "A", "area_percent_of_strongest": 52, "kinetic_energy_and_motion": "O 64%, Ge 27%"}, {"frequency_cm-1": 241, "symmetry": "A", "area_percent_of_strongest": 16, "kinetic_energy_and_motion": "O 48%, Ge 47%"}, {"frequency_cm-1": 249, "symmetry": "A", "area_percent_of_strongest": 22, "kinetic_energy_and_motion": "O 49%, Ge 42%"}, {"frequency_cm-1": 260, "symmetry": "A", "area_percent_of_strongest": 12, "kinetic_energy_and_motion": "O 51%, Ge 44%"}, {"frequency_cm-1": 280, "symmetry": "A", "area_percent_of_strongest": 16, "kinetic_energy_and_motion": "O 72%, Ge 20%"}, {"frequency_cm-1": 287, "symmetry": "A", "area_percent_of_strongest": 60, "kinetic_energy_and_motion": "O 62%, Ge 26%"}, {"frequency_cm-1": 305, "symmetry": "A", "area_percent_of_strongest": 54, "kinetic_energy_and_motion": "O 79%, Ge 19%"}, {"frequency_cm-1": 317, "symmetry": "A", "area_percent_of_strongest": 13, "kinetic_energy_and_motion": "O 81%"}, {"frequency_cm-1": 321, "symmetry": "A", "area_percent_of_strongest": 23, "kinetic_energy_and_motion": "O 85%"}, {"frequency_cm-1": 334, "symmetry": "A", "area_percent_of_strongest": 11, "kinetic_energy_and_motion": "O 79%"}, {"frequency_cm-1": 368, "symmetry": "A", "area_percent_of_strongest": 10, "kinetic_energy_and_motion": "O 91%"}, {"frequency_cm-1": 374, "symmetry": "A", "area_percent_of_strongest": 8, "kinetic_energy_and_motion": "O 90%"}, {"frequency_cm-1": 384, "symmetry": "A", "area_percent_of_strongest": 38, "kinetic_energy_and_motion": "O 89%"}, {"frequency_cm-1": 393, "symmetry": "A", "area_percent_of_strongest": 6, "kinetic_energy_and_motion": "O 82%"}, {"frequency_cm-1": 396, "symmetry": "A", "area_percent_of_strongest": 7, "kinetic_energy_and_motion": "O 89%"}, {"frequency_cm-1": 414, "symmetry": "A", "area_percent_of_strongest": 5, "kinetic_energy_and_motion": "O 92%"}, {"frequency_cm-1": 434, "symmetry": "A", "area_percent_of_strongest": 25, "kinetic_energy_and_motion": "O 89%"}, {"frequency_cm-1": 442, "symmetry": "A", "area_percent_of_strongest": 22, "kinetic_energy_and_motion": "O 88%"}, {"frequency_cm-1": 453, "symmetry": "A", "area_percent_of_strongest": 24, "kinetic_energy_and_motion": "O 87%"}, {"frequency_cm-1": 486, "symmetry": "A", "area_percent_of_strongest": 9, "kinetic_energy_and_motion": "O 83%"}, {"frequency_cm-1": 504, "symmetry": "A", "area_percent_of_strongest": 14, "kinetic_energy_and_motion": "O 84%"}, {"frequency_cm-1": 506, "symmetry": "A", "area_percent_of_strongest": 16, "kinetic_energy_and_motion": "O 91%"}, {"frequency_cm-1": 527, "symmetry": "A", "area_percent_of_strongest": 16, "kinetic_energy_and_motion": "O 85%"}, {"frequency_cm-1": 541, "symmetry": "A", "area_percent_of_strongest": 3, "kinetic_energy_and_motion": "O 85%"}, {"frequency_cm-1": 556, "symmetry": "A", "area_percent_of_strongest": 2, "kinetic_energy_and_motion": "O 79%, B 19%"}, {"frequency_cm-1": 571, "symmetry": "A", "area_percent_of_strongest": 4, "kinetic_energy_and_motion": "O 78%, B 19%"}, {"frequency_cm-1": 595, "symmetry": "A", "area_percent_of_strongest": 2, "kinetic_energy_and_motion": "O 81%, B 16%"}, {"frequency_cm-1": 612, "symmetry": "A", "area_percent_of_strongest": 2, "kinetic_energy_and_motion": "O 86%"}, {"frequency_cm-1": 615, "symmetry": "A", "area_percent_of_strongest": 2, "kinetic_energy_and_motion": "O 75%, B 23%"}, {"frequency_cm-1": 643, "symmetry": "A", "area_percent_of_strongest": 11, "kinetic_energy_and_motion": "O 69%, B 30%"}, {"frequency_cm-1": 667, "symmetry": "A", "area_percent_of_strongest": 14, "kinetic_energy_and_motion": "O 69%, B 30%"}, {"frequency_cm-1": 674, "symmetry": "A", "area_percent_of_strongest": 25, "kinetic_energy_and_motion": "O 57%, B 43%"}, {"frequency_cm-1": 685, "symmetry": "A", "area_percent_of_strongest": 15, "kinetic_energy_and_motion": "O 82%, B 17%"}, {"frequency_cm-1": 700, "symmetry": "A", "area_percent_of_strongest": 3, "kinetic_energy_and_motion": "B 56%, O 43%"}, {"frequency_cm-1": 710, "symmetry": "A", "area_percent_of_strongest": 2, "kinetic_energy_and_motion": "O 82%, B 18%"}, {"frequency_cm-1": 723, "symmetry": "A", "area_percent_of_strongest": 5, "kinetic_energy_and_motion": "O 76%, B 23%"}, {"frequency_cm-1": 749, "symmetry": "A", "area_percent_of_strongest": "<1", "kinetic_energy_and_motion": "O 80%, B 20%"}, {"frequency_cm-1": 768, "symmetry": "A", "area_percent_of_strongest": 2, "kinetic_energy_and_motion": "O 78%, B 22%"}, {"frequency_cm-1": 779, "symmetry": "A", "area_percent_of_strongest": 1, "kinetic_energy_and_motion": "O 93%"}, {"frequency_cm-1": 810, "symmetry": "A", "area_percent_of_strongest": 2, "kinetic_energy_and_motion": "O 53%, B 47%; stretches B–O"}, {"frequency_cm-1": 843, "symmetry": "A", "area_percent_of_strongest": 5, "kinetic_energy_and_motion": "B 64%, O 35%; stretches B–O"}, {"frequency_cm-1": 853, "symmetry": "A", "area_percent_of_strongest": 5, "kinetic_energy_and_motion": "B 72%, O 28%; stretches B–O"}, {"frequency_cm-1": 895, "symmetry": "A", "area_percent_of_strongest": 7, "kinetic_energy_and_motion": "O 55%, B 45%; stretches B–O"}, {"frequency_cm-1": 907, "symmetry": "A", "area_percent_of_strongest": 4, "kinetic_energy_and_motion": "O 65%, B 34%; stretches B–O"}, {"frequency_cm-1": 929, "symmetry": "A", "area_percent_of_strongest": 2, "kinetic_energy_and_motion": "B 65%, O 35%; stretches B–O"}, {"frequency_cm-1": 947, "symmetry": "A", "area_percent_of_strongest": 2, "kinetic_energy_and_motion": "B 63%, O 37%; stretches B–O"}, {"frequency_cm-1": 953, "symmetry": "A", "area_percent_of_strongest": 2, "kinetic_energy_and_motion": "B 56%, O 44%; stretches B–O"}, {"frequency_cm-1": 975, "symmetry": "A", "area_percent_of_strongest": 1, "kinetic_energy_and_motion": "B 63%, O 37%; stretches B–O"}, {"frequency_cm-1": 994, "symmetry": "A", "area_percent_of_strongest": 2, "kinetic_energy_and_motion": "O 55%, B 44%; stretches B–O"}, {"frequency_cm-1": 1024, "symmetry": "A", "area_percent_of_strongest": 1, "kinetic_energy_and_motion": "B 80%, O 20%; stretches B–O"}, {"frequency_cm-1": 1026, "symmetry": "A", "area_percent_of_strongest": 3, "kinetic_energy_and_motion": "B 69%, O 30%; stretches B–O"}, {"frequency_cm-1": 1095, "symmetry": "A", "area_percent_of_strongest": 7, "kinetic_energy_and_motion": "B 66%, O 34%; stretches B–O"}, {"frequency_cm-1": 1119, "symmetry": "A", "area_percent_of_strongest": 2, "kinetic_energy_and_motion": "O 51%, B 49%; stretches B–O"}, {"frequency_cm-1": 1129, "symmetry": "A", "area_percent_of_strongest": 3, "kinetic_energy_and_motion": "O 50%, B 50%; stretches B–O"}, {"frequency_cm-1": 1288, "symmetry": "A", "area_percent_of_strongest": 12, "kinetic_energy_and_motion": "B 73%, O 27%; stretches B–O"}, {"frequency_cm-1": 1318, "symmetry": "A", "area_percent_of_strongest": 1, "kinetic_energy_and_motion": "B 72%, O 28%; stretches B–O"}, {"frequency_cm-1": 1345, "symmetry": "A", "area_percent_of_strongest": 2, "kinetic_energy_and_motion": "B 73%, O 27%; stretches B–O"}, {"frequency_cm-1": 1367, "symmetry": "A", "area_percent_of_strongest": 2, "kinetic_energy_and_motion": "B 74%, O 26%; stretches B–O"}], "optical_modes_by_where_symmetry_allows_them": {"Raman and infrared": "78A"}, "mean_electronic_permittivity": 3.65}, "ground_state": {"method": "r²SCAN", "program": "dft", "energy_above_hull_meV_per_atom": 100, "magnetic_order": "none"}, "notes_on_the_results": {"notes": ["The line at 146 cm⁻¹ is 95% as strong as the strongest, so a small error could make them change places.", "In the vibration at 143 cm⁻¹, with the largest move of an atom taken as 0.1 Å, the first-order changes of length include −0.02 to +0.04 Å for Ge–O (1.88 to 2.12 Å long, and changing most at 2.12).", "For the three strongest lines, the sites with at least 15% of the kinetic energy are: Ge6 (18%) and O9 (17%) in the A line at 143 cm⁻¹; Ge3 (29%) and Ge2 (21%) in the A line at 146 cm⁻¹; Ge4 (19%) in the A line at 195 cm⁻¹. An element's sites are numbered in the structure's order.", "Polar modes are given at their transverse frequencies, with only the Raman area that is scattered within about 15 cm⁻¹ of those. Their longitudinal and oblique waves scatter at other frequencies, up to 1418 cm⁻¹, and are left out of the lines, the total and the shares."]}, "run_times": {"this_property": ["r²SCAN DFPT Γ-point phonons, permittivity and Born charges with their ground state (27 atoms, 36 k-points, further k-points of its own for the field's response): 4.5 min on 16 vCPUs (Intel Xeon).", "r²SCAN DFPT Raman tensors and χ⁽²⁾ with their ground state (27 atoms, 18 k-points, 3×3×3 k-mesh for the density and further k-points of its own for the field's response): 7.3 min on 16 vCPUs (Intel Xeon).", "Together these used 3.2 vCPU-hours."]}}